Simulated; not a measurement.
{"formula": "LaPtGa2Si", "space_group": "I4mm", "property": "Bader charges", "method": {"name": "r²SCAN, with Bader's analysis of the density", "program": "our DFT code", "known_error": "In our tests on over 100 crystals, our DFT code's and VASP's mean charges of an element differed by 0.01 e in the median, and by about 0.3 e at most, in perchlorates, where our DFT code's match a calculation with all the electrons."}, "notes": ["A Bader charge is not an oxidation state: in a salt it's usually smaller, and in an alloy it also counts how the atoms share the space.", "Our own script averages the atoms' charges, and gives any maximum of the density on a bond between two like atoms of a non-metal or metalloid to those atoms.", "Electrons between the atoms, as in an electride, count as an atom's unless the density has a maximum there.", "The values leave out spin–orbit coupling."], "structure": {"cell": {"a": 4.332, "c": 10.399}, "sites": [["La", "2a", 0, 0, 0], ["Pt", "2a", 0, 0, 0.3558], ["Ga", "4b", 0, 0.5, 0.2358], ["Si", "2a", 0, 0, 0.581]], "relaxed_in": "r²SCAN", "starting_structure": "a guess, made by putting other elements into another crystal's structure, and relaxing or resizing it with learned potentials"}, "values": {"mean_charges_e": {"La": 1.56, "Pt": -1.7, "Ga": 0.23, "Si": -0.32}, "mean_basin_volumes_Å3": {"La": 21.5, "Pt": 25.4, "Ga": 15.9, "Si": 18.9}}, "ground_state": {"method": "r²SCAN", "program": "our DFT code", "energy_above_hull_meV_per_atom": 0, "magnetic_order": "none"}, "run_times": {"this_property": ["Our DFT code, r²SCAN single point with Bader charges (5 atoms, 864 k-points): 16 s on 4 vCPUs (AMD EPYC)."]}}